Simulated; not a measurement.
{"series": "Ordered monolayers: R = undecyl; bare Rh(111); 5.36 molecules per nm²", "what_changes": "the head", "about": "These values are gathered from the members' own records, and the series may have further members that aren't given here. A pair of members is compared in the methods that have both. The methods disagree on it if two put it in opposite orders, each by more than any stated margin, and it's otherwise too close to tell if one is within that margin. Signs are counted likewise. A percentage is null where the mean size is within the margin. Agreement between methods doesn't show that they're right.", "quantities": [{"quantity": "the energy of the equation, per molecule, in eV", "methods_and_checks": ["Plane-wave PAW DFT in VASP 6.6.1, at 0 K with no vibrations. rev-vdW-DF2 relaxed the structures, and r²SCAN+rVV10, optB88-vdW and BEEF-vdW are single points on those. These calculations missed our marks against measured monolayers, as their changes of work function are off by 69 to 87%, mostly too negative, and their energies are unchecked. A second, harder search of 55 random layers found a packing over 0.1 eV lower for 3 of them, by up to 0.3 eV (16%). It moved their changes of work function, which depend strongly on the packing, by about 0.14 eV (12%) on average, and by up to 1.6 eV."], "members": [{"member": "R–COOH → RCOO* + ½ H₂", "rev-vdW-DF2": -1.65, "r²SCAN+rVV10": -1.83, "optB88-vdW": -2.13, "BEEF-vdW": -1.31}, {"member": "R–SH → RS* + ½ H₂", "rev-vdW-DF2": -2.67, "r²SCAN+rVV10": -2.83, "optB88-vdW": -2.98, "BEEF-vdW": -2.22}], "agreement": {"margin": 0.1, "all methods": {"on_each_member's_sign": {"agree": 2, "disagree": 0}, "on_each_pair's_order": {"agree": 1, "disagree": 0}}, "r²SCAN+rVV10 against rev-vdW-DF2": {"on_each_member's_sign": {"agree": 2, "disagree": 0}, "on_each_pair's_order": {"agree": 1, "disagree": 0}, "mean_difference": -0.17, "mean_absolute_difference_as_percent_of_the_mean_size": 7.9, "mean_absolute_difference_in_changes_between_members_as_percent_of_their_mean_size": 2.0}, "optB88-vdW against rev-vdW-DF2": {"on_each_member's_sign": {"agree": 2, "disagree": 0}, "on_each_pair's_order": {"agree": 1, "disagree": 0}, "mean_difference": -0.395, "mean_absolute_difference_as_percent_of_the_mean_size": 18.3, "mean_absolute_difference_in_changes_between_members_as_percent_of_their_mean_size": 16.7}, "BEEF-vdW against rev-vdW-DF2": {"on_each_member's_sign": {"agree": 2, "disagree": 0}, "on_each_pair's_order": {"agree": 1, "disagree": 0}, "mean_difference": 0.395, "mean_absolute_difference_as_percent_of_the_mean_size": 18.3, "mean_absolute_difference_in_changes_between_members_as_percent_of_their_mean_size": 10.8}}}, {"quantity": "the change of work function, in eV", "methods_and_checks": ["Plane-wave PAW DFT in VASP 6.6.1, at 0 K with no vibrations. rev-vdW-DF2 relaxed the structures, and r²SCAN+rVV10, optB88-vdW and BEEF-vdW are single points on those. These calculations missed our marks against measured monolayers, as their changes of work function are off by 69 to 87%, mostly too negative, and their energies are unchecked. A second, harder search of 55 random layers found a packing over 0.1 eV lower for 3 of them, by up to 0.3 eV (16%). It moved their changes of work function, which depend strongly on the packing, by about 0.14 eV (12%) on average, and by up to 1.6 eV."], "members": [{"member": "R–COOH → RCOO* + ½ H₂", "rev-vdW-DF2": -1.76, "r²SCAN+rVV10": -1.69, "optB88-vdW": -1.71, "BEEF-vdW": -1.54}, {"member": "R–SH → RS* + ½ H₂", "rev-vdW-DF2": -2.02, "r²SCAN+rVV10": -1.97, "optB88-vdW": -1.97, "BEEF-vdW": -1.81}], "agreement": {"margin": 0.3, "all methods": {"on_each_member's_sign": {"agree": 2, "disagree": 0}, "on_each_pair's_order": {"agree": 0, "disagree": 0, "too_close_to_tell": 1}}, "r²SCAN+rVV10 against rev-vdW-DF2": {"on_each_member's_sign": {"agree": 2, "disagree": 0}, "on_each_pair's_order": {"agree": 0, "disagree": 0, "too_close_to_tell": 1}, "mean_difference": 0.06, "mean_absolute_difference_as_percent_of_the_mean_size": 3.2, "mean_absolute_difference_in_changes_between_members_as_percent_of_their_mean_size": null}, "optB88-vdW against rev-vdW-DF2": {"on_each_member's_sign": {"agree": 2, "disagree": 0}, "on_each_pair's_order": {"agree": 0, "disagree": 0, "too_close_to_tell": 1}, "mean_difference": 0.05, "mean_absolute_difference_as_percent_of_the_mean_size": 2.6, "mean_absolute_difference_in_changes_between_members_as_percent_of_their_mean_size": null}, "BEEF-vdW against rev-vdW-DF2": {"on_each_member's_sign": {"agree": 2, "disagree": 0}, "on_each_pair's_order": {"agree": 0, "disagree": 0, "too_close_to_tell": 1}, "mean_difference": 0.215, "mean_absolute_difference_as_percent_of_the_mean_size": 11.4, "mean_absolute_difference_in_changes_between_members_as_percent_of_their_mean_size": null}}}]}